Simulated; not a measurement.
{"material": "I4/mcm Mo₅Si₃(100) on P4₂/mnm MgTa₂O₆(100)", "family": "metals on semiconductors and insulators", "design": {"substrate": "MgTa2O6", "film": "Mo5Si3", "fit": 1}, "method": "One abrupt interface between two stoichiometric slabs in vacuum, at 0 K, with the film strained to the substrate. Indices are on the axes of each space group's standard setting. Each crystal was relaxed beforehand in r²SCAN+rVV10 in VASP. The learned potential PET-MAD ranked its faces and endings, and with D3 chose the arrangement, and but for magnetic metals and some other magnets set the film's thinning and inner displacements and each slab's far face, which DFT holds as they are. r²SCAN+rVV10 in our DFT code (PAW, 480 eV, dipole correction) relaxed up to 6 Å on each side of the interface, and the same atoms of each slab alone, for up to three pairs of endings. The values are those of the pair with the highest work of separation less the cost of its two cuts, which is the potential's less what the bare slabs gain in DFT. Band edges are those of the unstrained bulk crystals in HSE06, plus any spin–orbit shift from r²SCAN in VASP, lined up by the atoms' potentials in each slab's middle, and followed to the interface along any field there.", "check_against_measurements": {"summary": "The barriers were compared with published measurements on 249 pairs, whatever face was measured and with a pair's two barriers related by its measured gap, and were 0.45 eV off for electrons and 0.53 for holes (root mean square), with the largest misses on wide gaps. Their differences between two substrates under one metal beat predicting none, though for electrons only narrowly without the gaps of over 5 eV, but those between two metals on one substrate didn't: they were 0.44 eV off against 0.38, though 70% of those measured at 0.2 eV or more had the right sign. The works were compared with those of 62 pairs, mostly from liquid drops on ceramics or glass and then raised by 28% (the median by which the solid metals' calculated surface energies exceed their liquids' measured surface tensions), and were 0.76 J/m² too high on average, most of all on nitrides, SiC and diamond, and their differences were worse than predicting none (1.04 against 0.54 J/m²). The dipole is unchecked. Where two metals' barriers were calculated to differ by 0.65 eV or more, the measured difference was typically a third of that, so a ranking of metals is the calculation's, and may not hold in real contacts. The 25 electron barriers that were calculated at 0.6 eV or less, with 1.5 eV or more for holes, were 0.5 eV too low on average. About a fifth of the library was added after this comparison: most of its magnets, ordered alloys and semimetals, every crystal of over 24 atoms, and those with Pr, Nd or a noble gas. Eleven electron barriers with those metals, seven of them Cr's, were then 0.77 eV off, or 0.43 without Cr on BN, which was 2.2 eV too low. Three more were stopped unfinished.", "properties": {"electron barrier": {"bar": "missed, with an error in a change of substrate of 0.63 eV, against a bar of 0.40 and 1.31 for predicting no change", "least_change_taken_as_resolved": "0.65 eV"}, "hole barrier": {"bar": "missed, with an error in a change of substrate of 0.80 eV, against a bar of 0.40 and 1.71 for predicting no change", "least_change_taken_as_resolved": "0.8 eV"}}, "failed": {"a barrier's change between two metals on one substrate": "an error of 0.44 eV, against a bar of 0.40 and 0.38 for predicting no change", "work of separation": "an error in a change of 1.04 J/m², against a bar of 0.45 and 0.54 for predicting no change"}}, "known_limit": "Against measurements of liquid metals on crystals with a gap, this method's works of separation did worse than predicting no change. They are those of ideal, clean faces, and can be many times the measured ones, above all on diamond, SiC and nitrides.", "warnings": ["Nothing tests how far the two crystals would react in time, or whether this interface could be grown. Other faces, endings or oxygen contents can give very different values."], "substrate": {"formula": "MgTa2O6", "space_group": "P4_2/mnm", "lattice_lengths_A": [4.706, 4.706, 9.176], "face": "(100)", "cells_in_the_ending": 1, "outer_planes_before_relaxing": "O₃, MgTa₂ at 1.0 Å, O₃ at 1.9 Å, O₃ at 2.4 Å", "on_the_relaxed_bare_face": "each element's outermost atom lies at a depth of 0.0 Å for O, 1.0 Å for Mg and 1.1 Å for Ta", "hse06_gap_eV": 4.44, "r2scan_rvv10_gap_without_spin_orbit_coupling_eV": 3.41, "spin_orbit_coupling_included": true, "bare_ionisation_energy_eV": 9.03, "bare_electron_affinity_eV": 4.58}, "film": {"formula": "Mo5Si3", "space_group": "I4/mcm", "lattice_lengths_A": [9.634, 9.634, 4.892], "face": "(100)", "cells_in_the_ending": 1, "outer_planes_before_relaxing": "Mo₂, Mo₂Si₂ at 0.7 Å, Mo₂ at 1.5 Å, Si₂ at 2.4 Å", "on_the_relaxed_bare_face": "each element's outermost atom lies at a depth of 0.0 Å for Mo and 0.3 Å for Si", "note": "The lattice lengths are the unstrained crystal's, and the bare levels the strained film's.", "bare_work_function_eV": 4.19}, "fit": "1 cell of Mo₅Si₃(100) on 1 of MgTa₂O₆(100), with [001] along [010], in 43.2 Å² and 120 atoms; the film is strained by −3.8% and −4.8% in the plane and +3.3% along its normal", "values": {"electron_barrier_eV": 0.6, "hole_barrier_eV": 3.84, "work_of_separation_J_per_m2": 1.53, "shortest_distance_across_A": 1.99, "interface_dipole_eV": -0.99}, "standard_errors": {}, "definitions": {"electron_barrier_eV": "The substrate's conduction edge less the Fermi level.", "hole_barrier_eV": "The Fermi level less the substrate's valence edge.", "work_of_separation_J_per_m2": "The energy to part the interface into two relaxed slabs, with the film still strained.", "shortest_distance_across_A": "The shortest distance between an atom of the substrate and one of the film.", "interface_dipole_eV": "How far joining raises the film's levels against the substrate's, from where a common vacuum level puts them."}, "search": ["the learned potential PET-MAD, with D3's dispersion, relaxed 30 placings of 3 pairs of endings, and has a work of separation of 1.60 J/m² for this one", "MgTa₂O₆ ends, before relaxing and in one cell of its face, in O₃, MgTa₂ at 1.0 Å, O₃ at 1.9 Å, O₃ at 2.4 Å", "Mo₅Si₃ ends, before relaxing and in one cell of its face, in Mo₂, Mo₂Si₂ at 0.7 Å, Mo₂ at 1.5 Å, Si₂ at 2.4 Å"], "other_endings": ["in the same DFT with Mo₅Si₃ ending in Mo₂, Si₂ at 1.0 Å, Mo₂ at 1.9 Å, Mo₂Si₂ at 2.7 Å, which ranks 0.19 J/m² behind: electron barrier 0.33 eV, hole barrier 4.11 eV, dipole −0.83 eV and work of separation 1.10 J/m², with a bare work function of 4.08 eV for Mo₅Si₃ and Mo–O nearest across (its joined cell's furthest atom, of O, moved 0.35 Å; less sure, for charge in r²SCAN's own bands)", "in the same DFT with Mo₅Si₃ ending in Si₂, Mo₂ at 0.5 Å, Mo₂ at 1.0 Å, Si₂ at 1.6 Å, which ranks 0.37 J/m² behind: electron barrier 0.88 eV, hole barrier 3.56 eV, dipole −0.89 eV and work of separation 1.16 J/m², with a bare work function of 4.57 eV for Mo₅Si₃ and Si–O nearest across (its joined cell's furthest atom, of Si, moved 0.57 Å)"], "bonding": "shortest distance across 1.99 Å (Mo–O, the film's atom first); contacts within 1.17 times their covalent radii and 0.7 Å of both atoms' shortest: Mo–O 6.9 per nm² at 1.99–2.06 Å", "structure": {"cell_A": [[4.706, 0.0, 0.0], [0.0, 9.176, 0.0], [0.0, 0.0, 48.0]], "symbols": "O O O Mg Ta Ta O O O O O O Mg Ta Ta O O O O O O Mg Ta Ta O O O O O O Mg Ta Ta O O O O O O Mg Ta Ta O O O O O O Mg Ta Ta O O O O O O Mg Ta Ta O O O O O O Mg Ta Ta O O O Si Si Mo Mo Mo Mo Si Si Mo Mo Mo Mo Si Si Mo Mo Si Si Mo Mo Mo Mo Si Si Mo Mo Mo Mo Si Si Mo Mo Si Si Mo Mo Mo Mo Si Si Mo Mo Mo Mo Si Si Mo Mo", "substrate_atoms": 72, "positions_from_the_learned_potential_A": [[2.82, 6.27, 6.95], [2.83, 2.91, 6.96], [3.13, 9.18, 7.09], [2.35, 4.59, 7.93], [2.46, 1.53, 8.06], [2.46, 7.65, 8.06], [1.21, 9.17, 8.68], [1.24, 2.95, 8.92], [1.24, 6.23, 8.92], [3.69, 7.59, 9.47], [3.69, 1.59, 9.47], [3.74, 4.59, 9.5], [0.04, 9.17, 10.35], [0.01, 6.11, 10.38], [0.01, 3.07, 10.38], [0.9, 4.59, 11.27], [0.94, 1.61, 11.31], [0.94, 7.57, 11.31], [3.28, 6.2, 11.79], [3.28, 2.98, 11.79], [3.24, 0.0, 11.84], [2.35, 4.59, 12.73], [2.35, 1.54, 12.73], [2.35, 7.64, 12.73], [1.46, 0.0, 13.63], [1.4, 2.98, 13.68], [1.4, 6.19, 13.68], [3.76, 7.57, 14.14], [3.76, 1.6, 14.14], [3.81, 4.59, 14.19], [0.0, 0.0, 15.09], [0.0, 6.13, 15.09], [0.0, 3.05, 15.09], [0.9, 4.59, 15.98], [0.95, 1.6, 16.04], [0.95, 7.57, 16.04], [3.3, 6.19, 16.49], [3.3, 2.98, 16.49], [3.25, 0.0, 16.54], [2.35, 4.59, 17.44], [2.35, 1.54, 17.44], [2.35, 7.64, 17.44], [1.46, 0.0, 18.34], [1.4, 2.98, 18.39], [1.4, 6.19, 18.39], [3.76, 7.57, 18.84], [3.76, 1.6, 18.84], [3.81, 4.59, 18.9], [0.0, 0.0, 19.79], [0.0, 6.13, 19.79], [0.0, 3.05, 19.79], [0.9, 4.57, 20.69], [0.97, 1.55, 20.67], [0.96, 7.5, 20.8], [3.3, 6.18, 21.29], [3.38, 2.96, 21.29], [3.31, 9.06, 21.29], [2.35, 4.57, 22.13], [2.38, 1.37, 21.97], [2.31, 7.48, 22.33], [1.38, 0.0, 22.97], [1.34, 2.97, 22.86], [1.3, 6.1, 23.21], [3.6, 7.51, 23.82], [3.53, 1.55, 23.57], [3.62, 4.65, 23.8], [4.65, 0.01, 24.43], [0.08, 6.12, 24.85], [4.66, 3.07, 24.05], [0.9, 4.3, 25.28], [0.4, 1.76, 25.39], [0.98, 7.73, 25.34], [4.43, 7.77, 41.05], [2.08, 1.53, 41.04], [4.43, 5.42, 40.3], [2.07, 3.88, 40.3], [2.07, 8.53, 39.85], [4.43, 0.77, 39.85], [2.08, 6.17, 39.4], [4.43, 3.13, 39.41], [2.08, 2.12, 38.48], [4.43, 7.18, 38.48], [0.9, 4.65, 37.69], [3.25, 4.65, 37.69], [0.9, 0.06, 37.69], [3.25, 0.06, 37.69], [2.08, 7.17, 36.92], [4.43, 2.13, 36.92], [2.07, 3.09, 36.04], [4.43, 6.21, 36.05], [2.07, 0.74, 35.48], [4.43, 8.56, 35.49], [4.42, 3.97, 34.97], [2.08, 5.33, 34.98], [4.43, 1.63, 34.39], [2.07, 7.67, 34.39], [4.43, 6.71, 33.54], [2.07, 2.59, 33.54], [3.25, 0.06, 32.74], [0.9, 0.06, 32.74], [3.25, 4.65, 32.74], [0.9, 4.65, 32.74], [4.43, 2.59, 31.96], [2.08, 6.71, 31.95], [4.44, 7.71, 31.07], [2.06, 1.6, 31.09], [4.43, 5.37, 30.56], [2.08, 3.94, 30.56], [2.1, 8.55, 29.98], [4.41, 0.75, 29.99], [2.0, 6.14, 29.45], [4.51, 3.18, 29.49], [2.11, 2.16, 28.59], [4.39, 7.1, 28.51], [0.92, 4.66, 27.25], [3.29, 4.68, 27.87], [0.9, 0.05, 27.86], [3.24, 0.03, 27.6], [1.9, 7.14, 27.07], [4.53, 2.12, 27.24]], "relaxed_positions_A": [[2.82, 6.27, 6.95], [2.83, 2.91, 6.96], [3.13, 9.18, 7.09], [2.35, 4.59, 7.93], [2.46, 1.53, 8.06], [2.46, 7.65, 8.06], [1.21, 9.17, 8.68], [1.24, 2.95, 8.92], [1.24, 6.23, 8.92], [3.69, 7.59, 9.47], [3.69, 1.59, 9.47], [3.74, 4.59, 9.5], [0.04, 9.17, 10.35], [0.01, 6.11, 10.38], [0.01, 3.07, 10.38], [0.9, 4.59, 11.27], [0.94, 1.61, 11.31], [0.94, 7.57, 11.31], [3.28, 6.2, 11.79], [3.28, 2.98, 11.79], [3.24, 0.0, 11.84], [2.35, 4.59, 12.73], [2.35, 1.54, 12.73], [2.35, 7.64, 12.73], [1.46, 0.0, 13.63], [1.4, 2.98, 13.68], [1.4, 6.19, 13.68], [3.76, 7.57, 14.14], [3.76, 1.6, 14.14], [3.81, 4.59, 14.19], [0.0, 0.0, 15.09], [0.0, 6.13, 15.09], [0.0, 3.05, 15.09], [0.9, 4.59, 15.98], [0.95, 1.6, 16.04], [0.95, 7.57, 16.04], [3.3, 6.19, 16.49], [3.3, 2.98, 16.49], [3.25, 0.0, 16.54], [2.35, 4.59, 17.44], [2.35, 1.54, 17.44], [2.35, 7.64, 17.44], [1.46, 0.0, 18.34], [1.4, 2.98, 18.39], [1.4, 6.19, 18.39], [3.76, 7.57, 18.84], [3.76, 1.6, 18.84], [3.81, 4.59, 18.9], [0.0, 0.0, 19.79], [0.0, 6.13, 19.79], [0.0, 3.05, 19.79], [0.91, 4.57, 20.66], [0.98, 1.56, 20.65], [0.96, 7.5, 20.77], [3.31, 6.18, 21.27], [3.38, 2.95, 21.26], [3.3, 9.07, 21.28], [2.36, 4.56, 22.13], [2.38, 1.36, 21.99], [2.31, 7.47, 22.34], [1.37, -0.01, 22.95], [1.33, 2.96, 22.86], [1.29, 6.1, 23.16], [3.61, 7.51, 23.81], [3.54, 1.55, 23.56], [3.63, 4.65, 23.79], [4.68, -0.0, 24.43], [0.08, 6.11, 24.86], [4.68, 3.07, 24.09], [0.97, 4.34, 25.25], [0.48, 1.75, 25.38], [1.04, 7.69, 25.3], [4.42, 7.77, 41.11], [2.07, 1.53, 41.1], [4.42, 5.42, 40.36], [2.06, 3.88, 40.36], [2.06, 8.54, 39.91], [4.42, 0.77, 39.92], [2.07, 6.17, 39.47], [4.42, 3.14, 39.47], [2.07, 2.13, 38.55], [4.42, 7.18, 38.55], [0.89, 4.65, 37.76], [3.24, 4.65, 37.76], [0.89, 0.07, 37.75], [3.24, 0.07, 37.75], [2.07, 7.17, 36.98], [4.42, 2.13, 36.99], [2.06, 3.09, 36.11], [4.42, 6.21, 36.11], [2.06, 0.74, 35.55], [4.42, 8.56, 35.55], [4.42, 3.97, 35.04], [2.07, 5.33, 35.04], [4.42, 1.63, 34.46], [2.06, 7.67, 34.46], [4.42, 6.71, 33.6], [2.06, 2.59, 33.6], [3.24, 0.06, 32.81], [0.89, 0.06, 32.81], [3.24, 4.65, 32.81], [0.89, 4.65, 32.81], [4.42, 2.59, 31.99], [2.06, 6.72, 31.97], [4.43, 7.73, 31.12], [2.05, 1.57, 31.13], [4.4, 5.38, 30.59], [2.07, 3.94, 30.6], [2.09, 8.52, 29.98], [4.39, 0.78, 29.99], [1.95, 6.12, 29.45], [4.51, 3.2, 29.5], [2.1, 2.17, 28.62], [4.36, 7.13, 28.56], [0.87, 4.68, 27.26], [3.26, 4.67, 27.9], [0.89, 0.06, 27.85], [3.23, 0.06, 27.6], [1.89, 7.15, 27.1], [4.54, 2.13, 27.23]], "largest_force_eV_per_A": 0.05}, "run_times": ["structure search with the learned potential PET-MAD and D3 (120 atoms): 336 s on 16 vCPUs (AMD EPYC).", "r²SCAN+rVV10 potentials and edges of a bulk crystal in our DFT code (18 atoms): 7 s on 16 vCPUs (AMD EPYC).", "HSE06 band edges of a bulk crystal in our DFT code (18 atoms): 15 s on 16 vCPUs (Intel Xeon).", "r²SCAN+rVV10 relaxation of a slab in our DFT code, 7 runs (48 to 120 atoms): 36 to 400 s each on 16 vCPUs (AMD EPYC, Intel Xeon).", "r²SCAN+rVV10 single point of a slab in our DFT code, 7 runs (48 to 120 atoms): 38 to 420 s each on 16 vCPUs (AMD EPYC)."]}